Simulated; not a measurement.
{"material": "Pnma SrIn₂O₄(001) on R-3m Th₃N₄(0001)", "family": "junctions of semiconductors and insulators", "design": {"substrate": "Th3N4", "film": "SrIn2O4", "fit": 1}, "method": "One abrupt interface between two stoichiometric slabs in vacuum, at 0 K, with the film strained to the substrate. Indices are on the axes of each space group's standard setting. Each crystal was relaxed beforehand in r²SCAN+rVV10 in VASP. The learned potential PET-MAD ranked its faces and endings, and with D3 chose the arrangement, and but for magnetic metals and some other magnets set the film's thinning and inner displacements and each slab's far face, which DFT holds as they are. r²SCAN+rVV10 in our DFT code (PAW, 480 eV, dipole correction) relaxed up to 6 Å on each side of the interface, and the same atoms of each slab alone, for up to three pairs of endings. The values are those of the pair with the highest work of separation less the cost of its two cuts, which is the potential's less what the bare slabs gain in DFT. Band edges are those of the unstrained bulk crystals in HSE06, plus any spin–orbit shift from r²SCAN in VASP, lined up by the atoms' potentials in each slab's middle, and followed to the interface along any field there.", "check_against_measurements": {"summary": "The valence offsets were compared with published measurements on 103 pairs, whatever face was measured, and the conduction offsets on 40, many of them derived from measured gaps. They were 0.91 and 0.93 eV off (root mean square). Half of the valence offsets were within 0.38 eV, but 19 missed by over 1 eV, and the worst by 3.9 eV. Sorted afterwards, those with a face that is said to be made neutral by a partly filled plane, or with a warning of a field, did no better than predicting no change, and those with a gap of over 6 eV were about 1.2 eV off. The work and the dipole are unchecked. About a fifth of the library was added after this comparison: most of its magnets, ordered alloys and semimetals, every crystal of over 24 atoms, and those with Pr, Nd or a noble gas.", "properties": {"valence offset": {"bar": "missed, with a mean error in a change of 0.92 eV, against a bar of 0.35 and 1.76 for predicting no change", "least_change_taken_as_resolved": "0.95 eV"}, "conduction offset": {"bar": "missed, with a mean error in a change of 0.70 eV, against a bar of 0.35 and 1.42 for predicting no change", "least_change_taken_as_resolved": "0.95 eV"}}}, "known_limit": "Our DFT code often warns that a k-mesh, which is shifted off Γ, lacks the crystal's symmetry. For 107 bulk crystals with that warning, the HSE06 gaps were within 0.1 eV of VASP's. Its effect on the slabs is untested.", "warnings": ["Only those faces of SrIn₂O₄ that have small cells were tried, so it may have one of lower energy.", "Nothing tests how far the two crystals would react in time, or whether this interface could be grown. Other faces, endings or oxygen contents can give very different values."], "caution": "Some of these results are doubtful; see the notes after them.", "substrate": {"formula": "Th3N4", "space_group": "R-3m", "lattice_lengths_A": [3.872, 3.872, 27.299], "face": "(0001)", "cells_in_the_ending": 1, "outer_planes_before_relaxing": "N, Th at 0.6 Å, N at 2.4 Å", "on_the_relaxed_bare_face": "each element's outermost atom lies at a depth of 0.0 Å for N and 0.5 Å for Th", "hse06_gap_eV": 2.23, "r2scan_rvv10_gap_without_spin_orbit_coupling_eV": 1.74, "spin_orbit_coupling_included": true, "bare_ionisation_energy_eV": 4.83, "bare_electron_affinity_eV": 2.59}, "film": {"formula": "SrIn2O4", "space_group": "Pnma", "lattice_lengths_A": [9.829, 3.275, 11.516], "face": "(001)", "cells_in_the_ending": 1, "outer_planes_before_relaxing": "O, SrO at 0.7 Å, In₂ at 1.3 Å, O at 1.6 Å", "on_the_relaxed_bare_face": "each element's outermost atom lies at a depth of 0.0 Å for O, 0.8 Å for Sr and 1.0 Å for In", "note": "The lattice lengths are the unstrained crystal's, and the bare levels the strained film's.", "hse06_gap_eV": 3.49, "r2scan_rvv10_gap_without_spin_orbit_coupling_eV": 2.58, "spin_orbit_coupling_included": true, "bare_ionisation_energy_eV": 6.82, "bare_electron_affinity_eV": 3.33}, "fit": "2 cells of SrIn₂O₄(001) on 5 of Th₃N₄(0001), with [010] along [10-10], in 64.9 Å² and 182 atoms; the film is strained by +2.4% and −1.5% in the plane and −0.3% along its normal", "values": {"valence_offset_eV": -2.97, "conduction_offset_eV": -1.72, "work_of_separation_J_per_m2": 1.34, "shortest_distance_across_A": 2.24, "interface_dipole_eV": -0.98, "alignment": "staggered (type II), with the lower conduction edge in SrIn₂O₄ and the higher valence edge in Th₃N₄"}, "standard_errors": {}, "definitions": {"valence_offset_eV": "The film's valence edge less the substrate's.", "conduction_offset_eV": "The film's conduction edge less the substrate's.", "work_of_separation_J_per_m2": "The energy to part the interface into two relaxed slabs, with the film still strained.", "shortest_distance_across_A": "The shortest distance between an atom of the substrate and one of the film.", "interface_dipole_eV": "How far joining raises the film's levels against the substrate's, from where a common vacuum level puts them."}, "search": ["the learned potential PET-MAD, with D3's dispersion, relaxed 32 placings, and has a work of separation of 1.56 J/m² for this one", "Th₃N₄ ends, before relaxing and in one cell of its face, in N, Th at 0.6 Å, N at 2.4 Å", "SrIn₂O₄ ends, before relaxing and in one cell of its face, in O, SrO at 0.7 Å, In₂ at 1.3 Å, O at 1.6 Å"], "other_endings": [], "bonding": "shortest distance across 2.24 Å (In–N, the film's atom first); contacts within 1.17 times their covalent radii and 0.7 Å of both atoms' shortest: In–N 1.5 per nm² at 2.24 Å, O–Th 7.7 per nm² at 2.44–3.02 Å, Sr–N 3.1 per nm² at 2.52–2.57 Å, In–Th 1.5 per nm² at 3.95 Å", "structure": {"cell_A": [[0.0, 6.707, 0.0], [-9.68, -3.353, 0.0], [0.0, 0.0, 53.76]], "symbols": "N Th N Th N Th N N Th N Th N Th N N Th N Th N Th N N Th N Th N Th N N Th N Th N Th N N Th N Th N Th N N Th N Th N Th N N Th N Th N Th N N Th N Th N Th N N Th N Th N Th N O O Sr In In O O O O In In Sr O O O O Sr In In O O O O In In Sr O O O O Sr In In O O O O In In Sr O O O O Sr In In O O O O In In Sr O O O O Sr In In O O O O In In Sr O O O O Sr In In O O O O In In Sr O O O O Sr In In O O O O In In Sr O O O O Sr In In O O O O In In Sr O O", "substrate_atoms": 70, "positions_from_the_learned_potential_A": [[-5.82, 1.1, 6.95], [-7.76, 2.22, 7.53], [-5.8, 3.35, 9.35], [-5.82, 1.11, 10.56], [-7.74, 2.24, 11.74], [-5.81, 3.35, 13.59], [-5.81, 1.12, 14.16], [-5.81, 3.35, 16.04], [-5.81, 1.12, 16.61], [-7.74, 2.24, 18.46], [-7.75, 0.02, 19.54], [-6.09, 1.26, 20.81], [-7.88, 2.13, 22.47], [-7.61, -0.06, 23.42], [-1.95, 1.1, 6.95], [-3.89, 2.22, 7.53], [-1.93, 3.35, 9.35], [-1.95, 1.11, 10.56], [-3.87, 2.24, 11.74], [-1.94, 3.35, 13.59], [-1.94, 1.12, 14.16], [-1.94, 3.35, 16.04], [-1.94, 1.12, 16.61], [-3.87, 2.24, 18.46], [-3.8, 0.1, 19.8], [-1.69, 1.16, 20.7], [-4.04, 2.31, 22.79], [-3.89, -0.0, 22.09], [-3.89, 4.46, 6.95], [-5.82, -1.13, 7.53], [-3.87, -0.0, 9.35], [-3.89, 4.46, 10.56], [-5.81, -1.12, 11.74], [-3.87, -0.0, 13.59], [-3.87, 4.47, 14.16], [-3.87, -0.0, 16.04], [-3.87, 4.47, 16.61], [-5.81, -1.12, 18.46], [-5.8, 3.27, 19.52], [-4.26, 4.03, 21.05], [-5.82, -1.33, 22.48], [-6.12, 3.18, 23.42], [-7.76, -2.25, 6.95], [-0.02, 2.22, 7.53], [-7.74, -0.0, 9.35], [-7.76, -2.25, 10.56], [-9.68, -1.12, 11.74], [-7.74, -0.0, 13.59], [-7.74, -2.24, 14.16], [-7.74, -0.0, 16.04], [-7.74, -2.24, 16.61], [-0.0, 2.24, 18.46], [-0.03, 0.03, 19.56], [-7.84, -2.17, 21.05], [-9.57, -1.18, 22.66], [-9.62, -3.25, 23.6], [-0.02, 4.46, 6.95], [-1.95, 5.57, 7.53], [-9.67, 3.35, 9.35], [-0.01, 4.46, 10.56], [-1.94, 5.59, 11.74], [-0.0, -0.0, 13.59], [-9.68, 1.12, 14.16], [-0.0, 6.71, 16.04], [-0.0, 4.47, 16.61], [-1.94, 5.59, 18.46], [-1.91, 3.36, 19.96], [-9.45, 1.15, 20.8], [-2.13, 5.58, 23.14], [-1.87, 3.43, 22.53], [-9.22, -2.66, 46.81], [-6.31, -0.98, 46.21], [-1.76, 4.05, 46.04], [-5.2, 4.04, 45.67], [-8.42, -0.98, 45.84], [-3.6, -0.98, 45.58], [-0.73, 5.72, 44.6], [-7.92, -2.66, 44.23], [-4.96, 4.05, 43.59], [-0.15, 4.05, 43.23], [-3.53, -0.98, 43.25], [-6.74, -0.99, 42.77], [-2.25, 4.05, 42.6], [-9.3, 2.37, 41.96], [-4.44, -0.99, 41.25], [-7.07, 4.05, 40.68], [-1.87, 5.73, 40.5], [-8.38, -0.98, 40.02], [-5.01, 4.04, 39.99], [-0.17, 4.05, 39.62], [-3.07, 4.03, 38.99], [-5.42, -0.98, 38.53], [-8.32, -0.99, 37.89], [-3.48, -0.99, 37.52], [-0.1, 4.04, 37.49], [-6.62, 4.03, 37.01], [-1.42, 5.72, 36.84], [-4.04, 4.04, 36.26], [-8.89, -2.67, 35.51], [-6.26, -0.99, 34.94], [-1.78, 4.04, 34.76], [-4.94, 4.04, 34.29], [-8.32, -0.99, 34.25], [-3.48, -1.0, 33.89], [-0.58, 5.73, 33.25], [-7.9, -2.67, 32.79], [-5.01, 4.05, 32.15], [-0.17, 4.05, 31.79], [-3.54, -0.98, 31.75], [-6.71, -0.98, 31.28], [-2.23, 4.04, 31.1], [-9.28, 2.37, 30.52], [-4.44, -0.97, 29.76], [-7.08, 4.04, 29.13], [-1.85, 5.73, 29.05], [-8.4, -1.01, 28.51], [-5.0, 4.06, 28.56], [-0.17, 4.03, 28.19], [-3.09, 4.08, 27.5], [-5.44, -0.94, 27.06], [-8.34, -0.96, 26.33], [-3.54, -0.88, 26.13], [-0.17, 3.99, 26.1], [-6.62, 4.07, 25.69], [-1.52, 5.59, 25.56], [-4.0, 4.69, 24.34], [-9.22, 0.7, 46.81], [-6.31, 2.37, 46.21], [-1.76, 0.69, 46.04], [-5.2, 0.69, 45.67], [-8.42, 2.37, 45.84], [-3.6, 2.37, 45.58], [-0.73, 2.37, 44.6], [-7.92, 0.69, 44.23], [-4.96, 0.69, 43.59], [-0.15, 0.69, 43.23], [-3.53, 2.37, 43.25], [-6.74, 2.37, 42.77], [-2.25, 0.69, 42.6], [-9.3, -0.98, 41.96], [-4.44, 2.37, 41.25], [-7.07, 0.69, 40.68], [-1.87, 2.37, 40.5], [-8.38, 2.37, 40.02], [-5.01, 0.69, 39.99], [-0.17, 0.7, 39.62], [-3.07, 0.68, 38.99], [-5.42, 2.37, 38.53], [-8.32, 2.36, 37.89], [-3.48, 2.36, 37.52], [-0.1, 0.69, 37.49], [-6.62, 0.68, 37.01], [-1.42, 2.36, 36.84], [-4.04, 0.68, 36.26], [-8.89, 0.68, 35.51], [-6.26, 2.36, 34.94], [-1.78, 0.68, 34.76], [-4.94, 0.69, 34.29], [-8.32, 2.36, 34.25], [-3.48, 2.36, 33.89], [-0.58, 2.37, 33.25], [-7.9, 0.68, 32.79], [-5.01, 0.7, 32.15], [-0.17, 0.69, 31.79], [-3.54, 2.37, 31.75], [-6.71, 2.37, 31.28], [-2.23, 0.69, 31.1], [-9.28, -0.98, 30.52], [-4.43, 2.39, 29.77], [-7.08, 0.7, 29.13], [-1.82, 2.36, 29.11], [-8.41, 2.37, 28.52], [-5.02, 0.72, 28.57], [-0.15, 0.66, 28.03], [-3.07, 0.71, 27.59], [-5.39, 2.45, 27.06], [-8.36, 2.28, 26.29], [-3.36, 2.38, 26.22], [-0.19, 0.59, 25.82], [-6.54, 0.75, 25.61], [-1.37, 2.39, 25.45], [-4.01, 0.95, 24.82]], "relaxed_positions_A": [[-5.82, 1.1, 6.95], [-7.76, 2.22, 7.53], [-5.8, 3.35, 9.35], [-5.82, 1.11, 10.56], [-7.74, 2.24, 11.74], [-5.81, 3.35, 13.59], [-5.81, 1.12, 14.16], [-5.81, 3.35, 16.04], [-5.81, 1.12, 16.61], [-7.74, 2.24, 18.46], [-7.73, 0.03, 19.55], [-6.04, 1.19, 20.78], [-7.87, 2.15, 22.51], [-7.59, -0.07, 23.44], [-1.95, 1.1, 6.95], [-3.89, 2.22, 7.53], [-1.93, 3.35, 9.35], [-1.95, 1.11, 10.56], [-3.87, 2.24, 11.74], [-1.94, 3.35, 13.59], [-1.94, 1.12, 14.16], [-1.94, 3.35, 16.04], [-1.94, 1.12, 16.61], [-3.87, 2.24, 18.46], [-3.85, 0.04, 19.8], [-1.67, 1.22, 20.77], [-3.98, 2.29, 22.77], [-3.87, 0.02, 22.19], [-3.89, 4.46, 6.95], [-5.82, -1.13, 7.53], [-3.87, -0.0, 9.35], [-3.89, 4.46, 10.56], [-5.81, -1.12, 11.74], [-3.87, 0.0, 13.59], [-3.87, 4.47, 14.16], [-3.87, 0.0, 16.04], [-3.87, 4.47, 16.61], [-5.81, -1.12, 18.46], [-5.8, 3.29, 19.55], [-4.12, 4.16, 20.97], [-5.78, -1.29, 22.52], [-6.08, 3.15, 23.41], [-7.76, -2.25, 6.95], [-0.02, 2.22, 7.53], [-7.74, -0.0, 9.35], [-7.76, -2.25, 10.56], [-9.68, -1.12, 11.74], [-7.74, 0.0, 13.59], [-7.74, -2.24, 14.16], [-7.74, 0.0, 16.04], [-7.74, -2.24, 16.61], [0.0, 2.24, 18.46], [-0.03, 0.02, 19.58], [-7.79, -2.25, 21.03], [-9.61, -1.16, 22.62], [-9.6, -3.23, 23.66], [-0.02, 4.46, 6.95], [-1.95, 5.57, 7.53], [-9.67, 3.35, 9.35], [-0.01, 4.46, 10.56], [-1.94, 5.59, 11.74], [0.0, 0.0, 13.59], [-9.68, 1.12, 14.16], [0.0, 6.71, 16.04], [0.0, 4.47, 16.61], [-1.94, 5.59, 18.46], [-1.92, 3.34, 19.79], [-9.51, 1.15, 20.85], [-2.11, 5.56, 23.12], [-1.85, 3.36, 22.93], [-9.22, -2.6, 46.83], [-6.3, -0.93, 46.23], [-1.76, 4.1, 46.06], [-5.2, 4.1, 45.69], [-8.41, -0.92, 45.86], [-3.6, -0.93, 45.6], [-0.72, 5.78, 44.62], [-7.92, -2.6, 44.25], [-4.95, 4.1, 43.61], [-0.14, 4.1, 43.25], [-3.53, -0.93, 43.27], [-6.74, -0.93, 42.79], [-2.25, 4.1, 42.62], [-9.3, 2.43, 41.98], [-4.44, -0.93, 41.27], [-7.07, 4.1, 40.7], [-1.87, 5.78, 40.52], [-8.38, -0.93, 40.04], [-5.01, 4.1, 40.01], [-0.16, 4.11, 39.64], [-3.06, 4.09, 39.01], [-5.42, -0.93, 38.55], [-8.32, -0.94, 37.91], [-3.47, -0.94, 37.54], [-0.1, 4.1, 37.51], [-6.61, 4.09, 37.03], [-1.41, 5.78, 36.86], [-4.04, 4.09, 36.28], [-8.88, -2.61, 35.53], [-6.25, -0.93, 34.96], [-1.77, 4.09, 34.78], [-4.94, 4.1, 34.31], [-8.31, -0.94, 34.27], [-3.48, -0.94, 33.91], [-0.58, 5.78, 33.27], [-7.9, -2.62, 32.81], [-5.01, 4.11, 32.17], [-0.17, 4.1, 31.81], [-3.54, -0.93, 31.77], [-6.71, -0.93, 31.3], [-2.23, 4.1, 31.12], [-9.28, 2.43, 30.54], [-4.46, -0.91, 29.83], [-7.08, 4.1, 29.21], [-1.84, 5.78, 29.05], [-8.39, -0.96, 28.52], [-5.01, 4.13, 28.6], [-0.14, 4.1, 28.22], [-3.1, 4.16, 27.57], [-5.44, -0.86, 27.13], [-8.29, -0.91, 26.37], [-3.53, -0.78, 26.16], [-0.14, 4.04, 26.1], [-6.58, 4.14, 25.67], [-1.51, 5.63, 25.62], [-4.09, 4.8, 24.44], [-9.22, 0.75, 46.83], [-6.3, 2.43, 46.23], [-1.76, 0.75, 46.06], [-5.2, 0.75, 45.69], [-8.41, 2.43, 45.86], [-3.6, 2.43, 45.6], [-0.72, 2.43, 44.62], [-7.92, 0.75, 44.25], [-4.95, 0.75, 43.61], [-0.14, 0.75, 43.25], [-3.53, 2.43, 43.27], [-6.74, 2.42, 42.79], [-2.25, 0.75, 42.62], [-9.3, -0.93, 41.98], [-4.44, 2.43, 41.27], [-7.07, 0.75, 40.7], [-1.87, 2.43, 40.52], [-8.38, 2.43, 40.04], [-5.01, 0.75, 40.01], [-0.16, 0.76, 39.64], [-3.06, 0.74, 39.01], [-5.42, 2.43, 38.55], [-8.32, 2.42, 37.91], [-3.47, 2.42, 37.54], [-0.1, 0.74, 37.51], [-6.61, 0.74, 37.03], [-1.41, 2.42, 36.86], [-4.04, 0.74, 36.28], [-8.88, 0.74, 35.53], [-6.25, 2.42, 34.96], [-1.77, 0.74, 34.78], [-4.94, 0.74, 34.31], [-8.31, 2.42, 34.27], [-3.48, 2.41, 33.91], [-0.58, 2.43, 33.27], [-7.9, 0.74, 32.81], [-5.01, 0.75, 32.17], [-0.17, 0.75, 31.81], [-3.54, 2.43, 31.77], [-6.71, 2.43, 31.3], [-2.23, 0.75, 31.12], [-9.28, -0.93, 30.54], [-4.45, 2.45, 29.83], [-7.08, 0.76, 29.21], [-1.81, 2.41, 29.07], [-8.39, 2.42, 28.54], [-5.03, 0.78, 28.61], [-0.12, 0.69, 28.08], [-3.09, 0.78, 27.65], [-5.4, 2.52, 27.12], [-8.32, 2.33, 26.33], [-3.37, 2.49, 26.25], [-0.16, 0.62, 25.83], [-6.51, 0.81, 25.6], [-1.34, 2.38, 25.79], [-4.0, 1.06, 24.88]], "largest_force_eV_per_A": 0.062}, "notes_on_the_results": {"warnings": ["The crystals have begun to react or mix, and the values include that. These atoms have lost at least half of their shortest bonds to their own crystal, and are bonded to the other: 1 O of SrIn₂O₄ (from In to Th)."]}, "run_times": ["structure search with the learned potential PET-MAD and D3 (182 atoms): 431 s on 16 vCPUs (AMD EPYC).", "r²SCAN+rVV10 potentials and edges of a bulk crystal in our DFT code, 2 runs (7 to 28 atoms): 6 to 10 s each on 16 vCPUs (AMD EPYC).", "HSE06 band edges of a bulk crystal in our DFT code (7 atoms): 7 s on 16 vCPUs (AMD EPYC).", "HSE06 band edges of a bulk crystal in our DFT code (28 atoms): 8 s on 60 vCPUs (AMD EPYC).", "r²SCAN+rVV10 relaxation of a slab in our DFT code, 3 runs (70 to 182 atoms): 203 to 2,089 s each on 16 vCPUs (Intel Xeon).", "r²SCAN+rVV10 single point of a slab in our DFT code, 3 runs (70 to 182 atoms): 48 to 455 s each on 16 vCPUs (AMD EPYC, Intel Xeon)."]}